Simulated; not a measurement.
{"capacitor": "A film of monoclinic (P2₁/c) ZrO₂ (001), 8 cation planes thick, at the polar bulk's lattice, between W(110) electrodes", "model": "It's a periodic stack at 0 K, which starts as one domain with abrupt, coherent interfaces, though the search may move their outermost anions. One slab of the electrode joins the film's top to the next image's bottom, which shorts the capacitor. The cell's area is 80.0 Å², each plane has 6 of the film's cations, and the electrodes are strained onto it. Below, the bulk is a crystal that is held at the film's lattice in the plane, and relaxed across it. Unless a change is named, the film starts stoichiometric, with each face ending in half of a plane of O, one for each outermost cation. Its twofold axis lies in the plane, along the polar bulk's long axis, and is listed first. Polarisation is counted from the cubic fluorite's, with every O kept between its two planes of cations.", "method": "Plane-wave PAW DFT in VASP 6.6.1 at 520 eV, with 2 irreducible k-points, Gaussian smearing of 0.15 eV and no spin. For each face the learned potential PET-MAD proposed structures, from a basin-hopping search of the registry and the outermost atoms' places, at one orientation of the electrode. Where it found several low ones, they were ranked by three DFT steps each, in a film of 6 cation planes whose middle was held as in the bulk. The whole stack's atoms and its third cell vector were then relaxed in r²SCAN+rVV10, with PET-MAD proposing the steps. Every other method is a single point on that structure. A barrier is the distance from the Fermi level to the film's band edge, extrapolated to its outermost cations along the straight line of the electrostatic potential at its middle's atoms, whose slope is the field. In a polar (001) fluorite that line is fitted with a tail from each face, which falls to 31% a plane, so its field is the one that the middle would have without the faces' distortions. r²SCAN+rVV10's edges are those of a crystal that repeats the film's middle, on a Γ-centred mesh and without spin–orbit coupling. Each other method's edges are those, moved by its difference from r²SCAN+rVV10 in the bulk. r²SCAN+rVV10, PBEsol, LDA and RPBE, whose gaps are too small, are each self-consistent in the whole stack, as is TASK, whose gap is wider. The values with HSE06's edges keep r²SCAN+rVV10's potential and Fermi level in the stack. The polarisation is the Berry phase of the crystal that repeats the middle, and the displacement field adds the electrons' response to the film's field, by PBEsol's optical permittivity. A layer's offset is null where it lacks a fifth or more of the bulk's anions. A contact is a pair within 1.2 times the sum of its covalent radii, and isn't a bond where anions lie between two metals.", "known_errors": "These ideal interfaces miss our marks against measured ones, which are rough, oxidised and full of defects. Our 52 barriers with HSE06's edges are a mean of 0.6 eV (28%) off, counting three that we couldn't calculate as wholly wrong, and their changes between electrodes 0.47 eV (94%), with 71% of signs right. In GaN the Fermi level always came out too near the valence band, by up to 1.2 eV. In our own tests, HSE06 in the whole stack differed from its edges alone by a mean of 0.15 eV, and by up to 0.7 (25%). An electrode twice as thick moved two stacks' barriers by up to 0.07 eV (3%), and Quantum ESPRESSO matched VASP's PBEsol barriers to a mean of 0.01 eV (under 1%). These energies have no measured values to be checked against. Faces of nearly the same energy can have very different barriers, and the search can miss a lower one. Between HfO₂, Hf₀.₅Zr₀.₅O₂ and ZrO₂ on one electrode, beyond the usual shift between those films, 30% of the barriers differed by over 0.25 eV (14% of their mean), and the worst by 2.5 eV, which can reverse the change on switching. So such a difference may come from the face that was found, and not from the film or electrode.", "numerical_checks": "The relaxation took 7 DFT points, and left a largest force of 0.028 eV/Å. A single point with spin ended with no moment over 0.05 µB. A finer k-mesh moves PBEsol's barriers by up to 0.007 eV (0.2% of its gap), and the voltage across the film from 0.002 to 0.002 V.", "the_film's_bulk": {"lattice": "held at the film's in the plane", "atoms_in_its_cell": 12, "that_cell's_r²SCAN+rVV10_edges_A": [5.269, 5.059, 5.269], "angles_deg": [98.5, 90.0, 90.0], "gaps_eV": {"r²SCAN+rVV10": 4.23, "PBEsol": 3.68, "LDA": 3.64, "RPBE": 3.8, "TASK": 5.0, "HSE06": 5.33}, "the_polar_phase's_r²SCAN+rVV10_polarisation_across_the_film_uC_per_cm2": 54.3, "its_PBEsol_optical_permittivity": 5.43}, "the_electrodes": {"crystal": "bcc W", "face": "W(110)", "r²SCAN+rVV10_bulk_a_b_c_A": [3.153, 3.153, 3.153], "principal_strains_to_fit_the_film_percent": [2.6, 0.8], "atomic_planes": 5, "atoms_in_its_first_plane": {"W": 11}}, "against_the_polar_film": {"about": "Both capacitors have the same atoms and the polar bulk's lattice in the plane, and each has its own lowest interfaces.", "this_film": "It stays monoclinic.", "the_polar_film": "It stays polar, with 105% of the bulk's polarisation across its middle.", "energy_over_the_polar_capacitor_meV_per_formula_unit": {"r²SCAN+rVV10": -7.0, "PBEsol": -19.0, "LDA": -9.0, "RPBE": -48.0, "the_methods_agree_in_sign": "yes", "PBEsol_on_a_finer_k-mesh": -18.0}, "the_same_for_the_bulk_crystals_in_that_plane_meV_per_formula_unit": {"r²SCAN+rVV10": -30.0, "PBEsol": -46.0, "LDA": -37.0, "RPBE": -71.0}, "what_the_two_interfaces_and_the_field_add_to_that_difference_J_per_m2": {"r²SCAN+rVV10": 0.23, "PBEsol": 0.25, "LDA": 0.27, "RPBE": 0.22}}, "the_film": {"outcome": "It stays monoclinic.", "between_the_outermost_cation_planes_A": 18.28, "barriers_at_the_bottom_and_top_eV": {"HSE06's edges on r²SCAN+rVV10's line-up": {"for_electrons": [1.28, 1.28], "for_holes": [4.0, 4.0]}, "r²SCAN+rVV10": {"for_electrons": [0.89, 0.89], "for_holes": [3.29, 3.29]}, "PBEsol": {"for_electrons": [0.67, 0.67], "for_holes": [2.96, 2.96]}, "LDA": {"for_electrons": [0.62, 0.62], "for_holes": [2.97, 2.97]}, "RPBE": {"for_electrons": [0.75, 0.75], "for_holes": [3.0, 3.0]}, "TASK": {"for_electrons": [1.22, 1.23], "for_holes": [3.73, 3.72]}, "PBEsol_on_a_finer_k-mesh": {"for_electrons": [0.66, 0.66], "for_holes": [2.97, 2.97]}}, "upward_field_in_the_film_MV_per_cm": {"r²SCAN+rVV10": 0.0, "PBEsol": 0.0, "LDA": 0.0, "RPBE": 0.0, "TASK": 0.0}, "r²SCAN+rVV10_in_the_middle": {"upward_polarisation_of_its_structure_at_no_field_uC_per_cm2": 0.0, "upward_displacement_field_uC_per_cm2": 0.1, "strain_across_the_film_percent": 0.5}, "r²SCAN+rVV10_cation_planes_from_the_bottom": {"height_A": [0.0, 2.58, 5.21, 7.83, 10.45, 13.07, 15.69, 18.28], "cations'_offset_above_their_layer's_anions_A": [null, 0.01, 0.0, 0.0, 0.0, 0.0, -0.01, null], "that_offset_in_the_bulk_A": [0.0, 0.0, 0.0, 0.0, 0.0, 0.0, 0.0, 0.0], "states_at_the_Fermi_level_per_eV_and_cation": [0.14, 0.0059, 0.00041, 3.4e-05, 3.4e-05, 0.0004, 0.0059, 0.14], "cations'_mean_Bader_charge_e": [2.35, 2.67, 2.67, 2.67, 2.67, 2.67, 2.67, 2.35]}, "r²SCAN+rVV10_interfaces": {"bottom": {"outermost_cations_to_the_electrode's_first_plane_A": 2.62, "that_plane's_buckling_A": 0.48, "outermost_non-metals'_heights_beyond_those_cations_A": {"O": [0.31, 0.46, 0.63, 0.99, 1.26, 1.27]}, "contacts_from_the_film_to_the_electrode": [{"pair": "O–W", "per_nm2": 15.0, "shortest_and_mean_A": [2.02, 2.18]}, {"pair": "Zr–W", "per_nm2": 32.5, "shortest_and_mean_A": [2.74, 3.39]}], "the_film_is_reconstructed_here": "Its atoms under the outermost cations lie up to 0.6 Å from the bulk's sites.", "Bader_charge_of_the_electrode's_nearer_half_e_per_nm2": 1.92, "outermost_non-metals'_mean_Bader_charges_e": {"O": -1.26}, "search": "PET-MAD relaxed 192 structures, and DFT tried 4. In J/m² over the chosen one they had 0.00, 0.03, 0.04, 0.04 in r²SCAN+rVV10, roughly, and 0.00, 0.02, 0.02, 0.04 on PET-MAD."}, "top": {"outermost_cations_to_the_electrode's_first_plane_A": 2.62, "that_plane's_buckling_A": 0.47, "outermost_non-metals'_heights_beyond_those_cations_A": {"O": [0.32, 0.45, 0.64, 0.99, 1.26, 1.27]}, "contacts_from_the_film_to_the_electrode": [{"pair": "O–W", "per_nm2": 15.0, "shortest_and_mean_A": [2.02, 2.19]}, {"pair": "Zr–W", "per_nm2": 32.5, "shortest_and_mean_A": [2.74, 3.39]}], "the_film_is_reconstructed_here": "Its atoms under the outermost cations lie up to 0.7 Å from the bulk's sites.", "Bader_charge_of_the_electrode's_nearer_half_e_per_nm2": 1.91, "outermost_non-metals'_mean_Bader_charges_e": {"O": -1.26}, "search": "PET-MAD relaxed 192 structures, and DFT tried 4. In J/m² over the chosen one they had 0.00, 0.05, 0.03, 0.06 in r²SCAN+rVV10, roughly, and 0.00, 0.01, 0.02, 0.05 on PET-MAD."}}, "r²SCAN+rVV10_structure": {"formula": "O96Zr48W55", "cell_A": [[5.269, 0.0, 0.0], [0.0, 15.177, 0.0], [-0.797, -5.599, 32.299]], "only_these_atoms_are_printed": "those from 0.7 Å inside the outermost cations' planes to 3.7 Å outside", "atoms_x_y_z_A": "W 0.49 5.20 -2.84; W 1.43 14.81 -2.77; W 2.80 6.68 -2.74; W 3.75 1.13 -2.67; W 4.63 10.80 -2.66; W 1.77 12.17 -2.65; W 3.30 3.97 -2.62; W 0.88 2.60 -2.58; W 4.26 13.51 -2.48; W 2.29 9.54 -2.44; W 5.02 8.00 -2.37; O 1.29 6.44 -1.27; O 2.01 0.95 -1.26; O 4.83 1.90 -0.99; O 3.59 4.13 -0.63; O 4.25 13.69 -0.46; O 4.77 8.19 -0.31; O 2.07 9.28 -0.17; Zr 0.15 10.11 -0.12; Zr 0.21 0.09 -0.09; Zr 0.09 5.05 -0.09; Zr 2.76 12.45 0.08; Zr 2.80 7.43 0.09; Zr 2.84 2.39 0.13; O 1.66 14.07 0.63; O 1.40 3.83 0.70; O 3.89 1.08 17.58; O 3.64 6.01 17.64; Zr 2.45 2.51 18.14; Zr 2.49 12.65 18.19; Zr 2.54 7.63 18.19; Zr 5.20 15.04 18.36; Zr 5.08 4.82 18.37; Zr 5.14 9.97 18.40; O 3.23 10.81 18.44; O 0.53 11.89 18.60; O 1.05 6.39 18.73; O 1.71 0.78 18.92; O 0.47 3.00 19.27; O 3.29 3.95 19.54; O 4.00 13.65 19.55; W 0.29 12.07 20.65; W 3.01 10.54 20.72; W 1.04 6.58 20.76; W 4.42 2.30 20.86; W 2.00 0.93 20.91; W 3.53 7.91 20.93; W 1.54 3.77 20.94; W 0.68 9.28 20.94; W 2.51 13.40 21.02; W 3.87 5.27 21.05; W 4.81 14.87 21.12"}}, "run_times": ["r²SCAN+rVV10 relaxation of the film's bulk crystal in VASP, 2 runs (12 atoms): 608 to 924 s each on 32 vCPUs (AMD EPYC).", "r²SCAN+rVV10, PBEsol, LDA, RPBE, TASK band edges of the film's bulk crystal in VASP, 2 runs (12 atoms): 92 to 101 s each on 32 vCPUs (AMD EPYC).", "HSE06 band edges of the film's bulk crystal in VASP, 2 runs (12 atoms): 2,387 to 3,858 s each on 32 vCPUs (AMD EPYC).", "r²SCAN+rVV10 Berry phases and PBEsol optical permittivity of the film's bulk crystal in VASP (12 atoms): 736 s on 32 vCPUs (AMD EPYC).", "r²SCAN+rVV10 relaxation of an electrode's bulk crystal in VASP (2 atoms): 181 s on 16 vCPUs (AMD EPYC).", "search for an interface's structure with the learned potential PET-MAD, 4 runs (127 atoms): 561 to 1,035 s each on 32 vCPUs (AMD EPYC, Intel Xeon).", "first relaxation of a capacitor with the learned potential PET-MAD, 16 runs (163 to 199 atoms): 16 to 54 s each on 8 vCPUs (AMD EPYC, Intel Xeon).", "r²SCAN+rVV10 relaxation of a capacitor in VASP, with steps from PET-MAD, 16 runs (163 to 199 atoms): 1,518 to 4,646 s each on 32 vCPUs (AMD EPYC, Intel Xeon).", "r²SCAN+rVV10 single point of a capacitor in VASP, with Bader charges by critic2, 2 runs (199 atoms): 1,422 to 1,622 s each on 32 vCPUs (AMD EPYC).", "PBEsol, LDA, RPBE single points of a capacitor in VASP, 2 runs (199 atoms): 1,267 to 1,298 s each on 32 vCPUs (AMD EPYC).", "PBEsol single point of a capacitor in VASP, 2 runs (199 atoms): 1,053 to 1,374 s each on 32 vCPUs (AMD EPYC, Intel Xeon).", "r²SCAN+rVV10 single point of a capacitor with spin in VASP, 2 runs (199 atoms): 2,866 to 2,875 s each on 32 vCPUs (AMD EPYC).", "TASK single point of a capacitor in VASP, 2 runs (199 atoms): 1,784 to 2,785 s each on 32 vCPUs (AMD EPYC).", "r²SCAN+rVV10 band edges and Berry phase of a crystal that repeats the film's middle in VASP, 2 runs (12 atoms): 93 to 105 s each on 32 vCPUs (AMD EPYC)."]}